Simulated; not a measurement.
{"series": "added I (3/4 for each (1×1) cell), on bare (100) faces of the class: metallic nitride", "what_changes": "the material, and with it the slab's cell and thickness", "about": "These values are gathered from the members' own records, and the series may have further members that aren't given here. A pair of members is compared in the methods that have both. The methods disagree on it if two put it in opposite orders, each by more than any stated margin, and it's otherwise too close to tell if one is within that margin. Signs are counted likewise. A percentage is null where the mean size is within the margin. Agreement between methods doesn't show that they're right.", "quantities": [{"quantity": "the mean energy of 1/2 I₂(g) → I(surface), in eV", "methods_and_checks": ["r²SCAN+rVV10, on the lowest structures that a search on learned potentials and DFT's relaxations found. A mean or a change counts from the starting surface. RPBE and rev-vdW-DF2 are single points on the r²SCAN+rVV10 structures and lattice, and of those only rev-vdW-DF2 has dispersion. The cell keeps the untreated lattice, so a modified layer can be strained. Energies have no zero-point, thermal or spin–orbit terms, and none is a barrier. These values haven't been checked against measurements."], "members": [{"member": "bare HfN(100), at 7.4 per nm²", "note": "The added atoms lie on the surface, and break none of its back bonds. Its own record lists a doubt.", "r²SCAN+rVV10": -2.31, "RPBE": -1.42, "rev-vdW-DF2": -1.99}, {"member": "bare NbN(100), at 7.7 per nm²", "note": "The added atoms lie on the surface, and break none of its back bonds. Of the added I, 3 pairs lie only 3.11 to 3.23 Å apart, against 2.67 in I₂(g). That is beyond our limit for a bond, and they may be partly bonded or only crowded. Its own record lists a doubt.", "r²SCAN+rVV10": -1.52, "RPBE": -0.72, "rev-vdW-DF2": -1.38}, {"member": "bare TiN(100), at 8.4 per nm²", "note": "The added atoms lie on the surface, and break none of its back bonds. Of the added I, 6 pairs lie only 3.15 to 3.16 Å apart, against 2.67 in I₂(g). That is beyond our limit for a bond, and they may be partly bonded or only crowded.", "r²SCAN+rVV10": -1.35, "RPBE": -0.58, "rev-vdW-DF2": -1.2}, {"member": "bare VN(100), at 9.0 per nm²", "note": "The added atoms lie on the surface, and break none of its back bonds. Of the added I, 6 pairs lie only 3.04 to 3.07 Å apart, against 2.67 in I₂(g). That is beyond our limit for a bond, and they may be partly bonded or only crowded. Its own record lists a doubt.", "r²SCAN+rVV10": -1.07, "RPBE": -0.15, "rev-vdW-DF2": -0.75}, {"member": "bare ZrN(100), at 7.2 per nm²", "note": "The added atoms lie on the surface, and break none of its back bonds.", "r²SCAN+rVV10": -2.09, "RPBE": -1.21, "rev-vdW-DF2": -1.8}], "agreement": {"margin": 0.03, "all methods": {"on_each_member's_sign": {"agree": 5, "disagree": 0}, "on_each_pair's_order": {"agree": 10, "disagree": 0}}, "RPBE against r²SCAN+rVV10": {"on_each_member's_sign": {"agree": 5, "disagree": 0}, "on_each_pair's_order": {"agree": 10, "disagree": 0}, "mean_difference": 0.852, "mean_absolute_difference_as_percent_of_the_mean_size": 51.1, "mean_absolute_difference_in_changes_between_members_as_percent_of_their_mean_size": 12.1}, "rev-vdW-DF2 against r²SCAN+rVV10": {"on_each_member's_sign": {"agree": 5, "disagree": 0}, "on_each_pair's_order": {"agree": 10, "disagree": 0}, "mean_difference": 0.244, "mean_absolute_difference_as_percent_of_the_mean_size": 14.6, "mean_absolute_difference_in_changes_between_members_as_percent_of_their_mean_size": 16.5}}}, {"quantity": "the change of the work function, in eV", "methods_and_checks": ["r²SCAN+rVV10, on the lowest structures that a search on learned potentials and DFT's relaxations found. A mean or a change counts from the starting surface. RPBE and rev-vdW-DF2 are single points on the r²SCAN+rVV10 structures and lattice, and of those only rev-vdW-DF2 has dispersion. The cell keeps the untreated lattice, so a modified layer can be strained. Energies have no zero-point, thermal or spin–orbit terms, and none is a barrier. These values haven't been checked against measurements."], "members": [{"member": "bare HfN(100), at 7.4 per nm²", "note": "Its own record lists a doubt.", "r²SCAN+rVV10": 2.33, "RPBE": 2.32, "rev-vdW-DF2": 2.01}, {"member": "bare NbN(100), at 7.7 per nm²", "note": "Its own record lists a doubt.", "r²SCAN+rVV10": 1.9, "RPBE": 1.79, "rev-vdW-DF2": 1.51}, {"member": "bare TiN(100), at 8.4 per nm²", "r²SCAN+rVV10": 2.23, "RPBE": 2.15, "rev-vdW-DF2": 1.89}, {"member": "bare VN(100), at 9.0 per nm²", "note": "Its own record lists a doubt.", "r²SCAN+rVV10": 1.35, "RPBE": 1.08, "rev-vdW-DF2": 0.82}, {"member": "bare ZrN(100), at 7.2 per nm²", "r²SCAN+rVV10": 2.76, "RPBE": 2.66, "rev-vdW-DF2": 2.35}], "agreement": {"margin": 0.03, "all methods": {"on_each_member's_sign": {"agree": 5, "disagree": 0}, "on_each_pair's_order": {"agree": 10, "disagree": 0}}, "RPBE against r²SCAN+rVV10": {"on_each_member's_sign": {"agree": 5, "disagree": 0}, "on_each_pair's_order": {"agree": 10, "disagree": 0}, "mean_difference": -0.114, "mean_absolute_difference_as_percent_of_the_mean_size": 5.4, "mean_absolute_difference_in_changes_between_members_as_percent_of_their_mean_size": 16.9}, "rev-vdW-DF2 against r²SCAN+rVV10": {"on_each_member's_sign": {"agree": 5, "disagree": 0}, "on_each_pair's_order": {"agree": 10, "disagree": 0}, "mean_difference": -0.398, "mean_absolute_difference_as_percent_of_the_mean_size": 18.8, "mean_absolute_difference_in_changes_between_members_as_percent_of_their_mean_size": 15.1}}}]}